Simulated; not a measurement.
{"material": "Pm-3m HfIr₃(111) on P6₃/mmc InGaO₃(0001)", "family": "metals on semiconductors and insulators", "design": {"substrate": "InGaO3", "film": "HfIr3", "fit": 1}, "method": "One abrupt interface between two stoichiometric slabs in vacuum, at 0 K, with the film strained to the substrate. Indices are on the axes of each space group's standard setting. Each crystal was relaxed beforehand in r²SCAN+rVV10 in VASP. The learned potential PET-MAD ranked its faces and endings, and with D3 chose the arrangement, and but for magnetic metals and some other magnets set the film's thinning and inner displacements and each slab's far face, which DFT holds as they are. r²SCAN+rVV10 in our DFT code (PAW, 480 eV, dipole correction) relaxed up to 6 Å on each side of the interface, and the same atoms of each slab alone, for up to three pairs of endings. The values are those of the pair with the highest work of separation less the cost of its two cuts, which is the potential's less what the bare slabs gain in DFT. Band edges are those of the unstrained bulk crystals in HSE06, plus any spin–orbit shift from r²SCAN in VASP, lined up by the atoms' potentials in each slab's middle, and followed to the interface along any field there.", "check_against_measurements": {"summary": "The barriers were compared with published measurements on 249 pairs, whatever face was measured and with a pair's two barriers related by its measured gap, and were 0.45 eV off for electrons and 0.53 for holes (root mean square), with the largest misses on wide gaps. Their differences between two substrates under one metal beat predicting none, though for electrons only narrowly without the gaps of over 5 eV, but those between two metals on one substrate didn't: they were 0.44 eV off against 0.38, though 70% of those measured at 0.2 eV or more had the right sign. The works were compared with those of 62 pairs, mostly from liquid drops on ceramics or glass and then raised by 28% (the median by which the solid metals' calculated surface energies exceed their liquids' measured surface tensions), and were 0.76 J/m² too high on average, most of all on nitrides, SiC and diamond, and their differences were worse than predicting none (1.04 against 0.54 J/m²). The dipole is unchecked. Where two metals' barriers were calculated to differ by 0.65 eV or more, the measured difference was typically a third of that, so a ranking of metals is the calculation's, and may not hold in real contacts. The 25 electron barriers that were calculated at 0.6 eV or less, with 1.5 eV or more for holes, were 0.5 eV too low on average. About a fifth of the library was added after this comparison: most of its magnets, ordered alloys and semimetals, every crystal of over 24 atoms, and those with Pr, Nd or a noble gas. Eleven electron barriers with those metals, seven of them Cr's, were then 0.77 eV off, or 0.43 without Cr on BN, which was 2.2 eV too low. Three more were stopped unfinished.", "properties": {"electron barrier": {"bar": "missed, with an error in a change of substrate of 0.63 eV, against a bar of 0.40 and 1.31 for predicting no change", "least_change_taken_as_resolved": "0.65 eV"}, "hole barrier": {"bar": "missed, with an error in a change of substrate of 0.80 eV, against a bar of 0.40 and 1.71 for predicting no change", "least_change_taken_as_resolved": "0.8 eV"}}, "failed": {"a barrier's change between two metals on one substrate": "an error of 0.44 eV, against a bar of 0.40 and 0.38 for predicting no change", "work of separation": "an error in a change of 1.04 J/m², against a bar of 0.45 and 0.54 for predicting no change"}}, "known_limit": "Against measurements of liquid metals on crystals with a gap, this method's works of separation did worse than predicting no change. They are those of ideal, clean faces, and can be many times the measured ones, above all on diamond, SiC and nitrides.", "warnings": ["Nothing tests how far the two crystals would react in time, or whether this interface could be grown. Other faces, endings or oxygen contents can give very different values."], "caution": "Some of these results are doubtful; see the notes after them.", "substrate": {"formula": "InGaO3", "space_group": "P6_3/mmc", "lattice_lengths_A": [3.322, 3.322, 12.027], "face": "(0001)", "cells_in_the_ending": 2, "outer_planes_before_relaxing": "GaO, O₂ at 2.0 Å", "on_the_relaxed_bare_face": "each element's outermost atom lies at a depth of 0.0 Å for O, 0.7 Å for Ga and 3.5 Å for In", "hse06_gap_eV": 3.3, "r2scan_rvv10_gap_without_spin_orbit_coupling_eV": 2.19, "spin_orbit_coupling_included": true, "bare_ionisation_energy_eV": 8.01, "bare_electron_affinity_eV": 4.71}, "film": {"formula": "HfIr3", "space_group": "Pm-3m", "lattice_lengths_A": [3.926, 3.926, 3.926], "face": "(111)", "cells_in_the_ending": 1, "outer_planes_before_relaxing": "HfIr₃, HfIr₃ at 2.3 Å", "on_the_relaxed_bare_face": "each element's outermost atom lies at a depth of 0.0 Å for Hf and 0.0 Å for Ir", "note": "The lattice lengths are the unstrained crystal's, and the bare levels the strained film's.", "bare_work_function_eV": 4.79}, "fit": "2 cells of HfIr₃(111) on 6 of InGaO₃(0001), with [10-1] along [01-10], in 57.3 Å² and 138 atoms; the film is strained by +3.6% and +3.6% in the plane and −1.4% along its normal", "values": {"electron_barrier_eV": 0.7, "hole_barrier_eV": 2.59, "work_of_separation_J_per_m2": 2.66, "shortest_distance_across_A": 2.07, "interface_dipole_eV": -0.62}, "standard_errors": {}, "definitions": {"electron_barrier_eV": "The substrate's conduction edge less the Fermi level.", "hole_barrier_eV": "The Fermi level less the substrate's valence edge.", "work_of_separation_J_per_m2": "The energy to part the interface into two relaxed slabs, with the film still strained.", "shortest_distance_across_A": "The shortest distance between an atom of the substrate and one of the film.", "interface_dipole_eV": "How far joining raises the film's levels against the substrate's, from where a common vacuum level puts them."}, "search": ["the learned potential PET-MAD, with D3's dispersion, relaxed 32 placings, and has a work of separation of 2.45 J/m² for this one", "InGaO₃(0001) is made neutral by a partly filled outer plane, and ends, before relaxing and in 2 cells of its face, in GaO, O₂ at 2.0 Å", "HfIr₃ ends, before relaxing and in one cell of its face, in HfIr₃, HfIr₃ at 2.3 Å"], "other_endings": [], "bonding": "shortest distance across 2.07 Å (Hf–O, the film's atom first); contacts within 1.17 times their covalent radii and 0.7 Å of both atoms' shortest: Hf–O 5.2 per nm² at 2.07–2.12 Å, Ir–O 10.5 per nm² at 2.07–2.30 Å, Ir–Ga 14.0 per nm² at 2.37–2.78 Å", "structure": {"cell_A": [[-4.982, -2.877, 0.0], [4.982, -8.63, 0.0], [0.0, 0.0, 44.8]], "symbols": "Ga O O O In In O O Ga O Ga O O O In In O O Ga O Ga O O O In In O O O Ga Ga O O O In In O O Ga O Ga O O O In In O O Ga O Ga O O O In In O O O Ga Ga O O O In In O O Ga O Ga O O O In In O O Ga O Ga O O O In In O O O Ga Hf Ir Ir Ir Hf Ir Ir Ir Hf Ir Ir Ir Hf Ir Ir Ir Hf Ir Ir Ir Hf Ir Ir Ir Hf Ir Ir Ir Hf Ir Ir Ir Hf Ir Ir Ir Hf Ir Ir Ir Hf Ir Ir Ir Hf Ir Ir Ir", "substrate_atoms": 90, "positions_from_the_learned_potential_A": [[0.37, -7.46, 7.34], [-0.4, -5.99, 6.64], [1.62, -4.82, 9.2], [0.04, -7.65, 9.12], [3.28, -5.78, 10.16], [0.03, -5.73, 10.31], [-0.01, -3.84, 11.32], [-1.65, -6.7, 11.24], [-0.0, -3.84, 13.24], [-1.66, -8.63, 13.24], [-1.66, -6.71, 13.24], [-0.0, -5.75, 13.24], [-0.0, -3.84, 15.19], [-1.66, -6.71, 15.19], [-1.66, -8.63, 16.24], [-0.0, -5.75, 16.24], [1.66, -4.79, 17.3], [-0.0, -7.67, 17.3], [1.66, -4.79, 19.25], [-1.66, -8.63, 19.25], [-0.0, -7.67, 19.25], [-0.0, -5.75, 19.25], [1.76, -4.8, 21.21], [0.03, -7.73, 21.21], [-1.65, -8.6, 22.31], [-0.0, -5.69, 21.98], [0.04, -3.9, 23.23], [-1.4, -6.64, 23.34], [-0.82, -8.13, 25.4], [0.1, -6.52, 24.73], [-1.29, -4.58, 7.34], [-2.06, -3.11, 6.64], [-0.04, -1.94, 9.2], [-1.62, -4.77, 9.12], [1.62, -2.9, 10.16], [-1.63, -2.86, 10.31], [3.31, -9.59, 11.32], [-3.31, -3.83, 11.24], [-1.66, -0.96, 13.24], [1.66, -2.88, 13.24], [-3.32, -3.84, 13.24], [-1.66, -2.88, 13.24], [-1.66, -0.96, 15.19], [-3.32, -3.84, 15.19], [1.66, -2.88, 16.24], [-1.66, -2.88, 16.24], [-0.0, -1.92, 17.3], [-1.66, -4.79, 17.3], [-0.0, -1.92, 19.25], [1.66, -2.88, 19.25], [-1.66, -4.79, 19.25], [-1.66, -2.88, 19.25], [0.04, -1.94, 21.2], [-1.75, -4.76, 21.2], [1.68, -2.92, 22.33], [-1.61, -2.85, 22.34], [3.31, -9.55, 23.3], [-3.35, -3.87, 23.37], [-3.02, -5.86, 25.78], [-3.51, -3.99, 25.16], [-2.95, -1.71, 7.34], [1.26, -8.86, 6.64], [3.28, -7.69, 9.2], [1.7, -10.52, 9.12], [4.94, -8.65, 10.16], [1.69, -8.61, 10.31], [1.65, -6.72, 11.32], [0.01, -9.58, 11.24], [1.66, -6.71, 13.24], [0.0, 0.0, 13.24], [-0.0, -9.59, 13.24], [1.66, -8.63, 13.24], [1.66, -6.71, 15.19], [-0.0, -9.59, 15.19], [0.0, 0.0, 16.24], [1.66, -8.63, 16.24], [3.32, -7.67, 17.3], [1.66, -10.55, 17.3], [3.32, -7.67, 19.25], [0.0, 0.0, 19.25], [1.66, -10.55, 19.25], [1.66, -8.63, 19.25], [3.26, -7.6, 21.22], [-3.34, -1.94, 21.25], [-0.06, -0.04, 22.12], [1.67, -8.65, 22.3], [1.48, -6.73, 23.43], [-0.12, -9.74, 23.38], [-0.36, -1.67, 25.82], [-0.69, -10.06, 25.11], [-0.44, -10.18, 38.13], [2.04, -5.87, 38.16], [2.04, -8.74, 38.16], [-0.45, -7.31, 38.16], [1.2, -7.3, 36.01], [3.7, -8.73, 35.99], [-1.28, -8.75, 35.99], [1.2, -10.18, 35.99], [-2.11, -1.55, 33.75], [0.38, -8.74, 33.75], [-4.6, -2.98, 33.75], [2.87, -7.3, 33.75], [-0.43, -10.17, 31.5], [2.05, -5.88, 31.53], [2.06, -8.74, 31.51], [-0.47, -7.3, 31.52], [1.16, -7.28, 29.36], [3.69, -8.76, 29.24], [-1.32, -8.74, 29.28], [1.24, -10.15, 29.22], [-2.08, -1.51, 26.98], [0.41, -8.69, 27.14], [0.39, -5.85, 27.1], [2.76, -7.35, 27.09], [-0.44, -4.43, 38.13], [-2.94, -2.99, 38.16], [-2.94, -5.86, 38.16], [-0.45, -1.55, 38.16], [-3.78, -4.42, 36.01], [-1.28, -5.85, 35.99], [-1.28, -3.0, 35.99], [1.2, -4.42, 35.99], [-2.11, -7.3, 33.75], [0.38, -2.98, 33.75], [0.38, -5.86, 33.75], [-2.11, -4.42, 33.75], [-0.45, -4.41, 31.5], [-2.95, -3.0, 31.5], [-2.95, -5.84, 31.51], [-0.45, -1.54, 31.5], [-3.8, -4.42, 29.26], [-1.31, -5.92, 29.28], [-1.32, -2.95, 29.24], [1.27, -4.42, 29.29], [-2.09, -7.35, 26.92], [0.31, -3.21, 27.08], [-4.61, -2.76, 26.97], [-2.02, -4.4, 27.11]], "relaxed_positions_A": [[0.37, -7.46, 7.34], [-0.4, -5.99, 6.64], [1.62, -4.82, 9.2], [0.04, -7.65, 9.12], [3.28, -5.78, 10.16], [0.03, -5.73, 10.31], [-0.01, -3.84, 11.32], [-1.65, -6.7, 11.24], [0.0, -3.84, 13.24], [-1.66, -8.63, 13.24], [-1.66, -6.71, 13.24], [0.0, -5.75, 13.24], [0.0, -3.84, 15.19], [-1.66, -6.71, 15.19], [-1.66, -8.63, 16.24], [0.0, -5.75, 16.24], [1.66, -4.79, 17.3], [0.0, -7.67, 17.3], [1.66, -4.79, 19.25], [-1.66, -8.63, 19.25], [0.0, -7.67, 19.25], [0.0, -5.75, 19.25], [1.6, -4.88, 21.18], [0.05, -7.7, 21.22], [-1.68, -8.58, 22.18], [-0.11, -5.73, 22.31], [-0.03, -3.85, 23.3], [-1.7, -6.78, 23.25], [-0.19, -7.05, 25.71], [1.7, -6.88, 25.14], [-1.29, -4.58, 7.34], [-2.06, -3.11, 6.64], [-0.04, -1.94, 9.2], [-1.62, -4.77, 9.12], [1.62, -2.9, 10.16], [-1.63, -2.86, 10.31], [3.31, -9.59, 11.32], [-3.31, -3.83, 11.24], [-1.66, -0.96, 13.24], [1.66, -2.88, 13.24], [-3.32, -3.84, 13.24], [-1.66, -2.88, 13.24], [-1.66, -0.96, 15.19], [-3.32, -3.84, 15.19], [1.66, -2.88, 16.24], [-1.66, -2.88, 16.24], [0.0, -1.92, 17.3], [-1.66, -4.79, 17.3], [0.0, -1.92, 19.25], [1.66, -2.88, 19.25], [-1.66, -4.79, 19.25], [-1.66, -2.88, 19.25], [0.02, -1.93, 21.19], [-1.75, -4.78, 21.21], [1.63, -2.97, 22.28], [-1.63, -2.87, 22.3], [3.29, -9.56, 23.27], [-3.36, -3.85, 23.36], [-2.87, -5.68, 25.83], [-3.38, -3.87, 25.15], [-2.95, -1.71, 7.34], [1.26, -8.86, 6.64], [3.28, -7.69, 9.2], [1.7, -10.52, 9.12], [4.94, -8.65, 10.16], [1.69, -8.61, 10.31], [1.65, -6.72, 11.32], [0.01, -9.58, 11.24], [1.66, -6.71, 13.24], [0.0, 0.0, 13.24], [0.0, -9.59, 13.24], [1.66, -8.63, 13.24], [1.66, -6.71, 15.19], [0.0, -9.59, 15.19], [0.0, 0.0, 16.24], [1.66, -8.63, 16.24], [3.32, -7.67, 17.3], [1.66, -10.55, 17.3], [3.32, -7.67, 19.25], [0.0, 0.0, 19.25], [1.66, -10.55, 19.25], [1.66, -8.63, 19.25], [3.31, -7.62, 21.2], [-3.36, -1.96, 21.22], [-0.06, -0.05, 22.18], [1.68, -8.67, 22.2], [1.63, -6.76, 23.34], [-0.05, -9.64, 23.39], [-0.22, -1.57, 25.87], [-0.27, -9.94, 25.16], [-0.25, -10.01, 38.14], [2.24, -5.69, 38.17], [2.24, -8.56, 38.18], [-0.26, -7.13, 38.17], [1.4, -7.12, 36.02], [3.9, -8.56, 36.01], [-1.08, -8.58, 36.01], [1.4, -10.0, 36.01], [-1.92, -1.37, 33.76], [0.57, -8.56, 33.76], [-4.41, -2.81, 33.76], [3.06, -7.12, 33.76], [-0.25, -10.0, 31.52], [2.24, -5.7, 31.54], [2.24, -8.57, 31.53], [-0.25, -7.12, 31.53], [1.43, -7.14, 29.34], [3.9, -8.58, 29.27], [-1.1, -8.56, 29.31], [1.42, -10.0, 29.28], [-1.9, -1.32, 27.04], [0.61, -8.53, 27.08], [0.56, -5.68, 27.19], [3.11, -7.08, 27.03], [-0.25, -4.25, 38.14], [-2.74, -2.82, 38.17], [-2.75, -5.68, 38.18], [-0.26, -1.38, 38.17], [-3.59, -4.25, 36.02], [-1.08, -5.68, 36.01], [-1.08, -2.82, 36.01], [1.4, -4.25, 36.01], [-1.92, -7.12, 33.76], [0.57, -2.81, 33.76], [0.57, -5.69, 33.76], [-1.92, -4.25, 33.76], [-0.25, -4.25, 31.53], [-2.74, -2.81, 31.52], [-2.75, -5.68, 31.54], [-0.25, -1.38, 31.52], [-3.58, -4.27, 29.32], [-1.12, -5.76, 29.32], [-1.1, -2.78, 29.26], [1.44, -4.28, 29.3], [-1.89, -7.13, 26.96], [0.47, -3.07, 27.11], [-4.36, -2.65, 27.03], [-1.87, -4.25, 27.17]], "largest_force_eV_per_A": 0.029}, "notes_on_the_results": {"warnings": ["InGaO₃'s bare levels, and so the dipole, are those of its partly filled plane, and may be far from a real surface's. So may the line-up, where the crystals hardly bond.", "The joined cell has rearranged, moving an atom of Ga in InGaO₃ by 3.4 Å, and another search could end elsewhere.", "The crystals have begun to react or mix, and the values include that. These atoms have lost at least half of their shortest bonds to their own crystal, and are bonded to the other: 3 O of InGaO₃ (from Ga to Hf) and 1 Ga of InGaO₃ (from O to Ir)."]}, "run_times": ["structure search with the learned potential PET-MAD and D3 (138 atoms): 570 s on 16 vCPUs (AMD EPYC).", "r²SCAN+rVV10 potentials and edges of a bulk crystal in our DFT code (10 atoms): 6 s on 16 vCPUs (AMD EPYC).", "HSE06 band edges of a bulk crystal in our DFT code (10 atoms): 8 s on 16 vCPUs (AMD EPYC).", "r²SCAN+rVV10 relaxation of a slab in our DFT code, 3 runs (48 to 138 atoms): 113 to 955 s each on 16 vCPUs (AMD EPYC, Intel Xeon).", "r²SCAN+rVV10 single point of a slab in our DFT code (138 atoms): 189 s on 60 vCPUs (AMD EPYC).", "r²SCAN+rVV10 single point of a slab in our DFT code, 2 runs (48 to 90 atoms): 87 to 99 s each on 16 vCPUs (AMD EPYC)."]}